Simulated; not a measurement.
{"series": "The size of K on a site of Ga in crystals with a gap, at the charge -2", "what_changes": "the host", "about": "These values are gathered from the members' own records, and the series may have further members that aren't given here. A pair of members is compared in the methods that have both. The methods disagree on it if two put it in opposite orders, each by more than any stated margin, and it's otherwise too close to tell if one is within that margin. Signs are counted likewise. A percentage is null where the mean size is within the margin. Agreement between methods doesn't show that they're right.", "quantities": [{"quantity": "the relaxation volume with the Fermi level tied to the valence band's edge, in Å³", "methods_and_checks": ["Plane-wave PAW DFT, from supercells' stresses, with each method on its own lattice. Against measurements, and as a share of their mean size, HSE06 missed the volumes of 12 dopants in Si, Ge, GaAs and diamond by 20% on average, the pressure shifts of 16 levels in Si, Ge, GaAs and InP by 19%, and the traceless dipoles of 6 defects in Si and diamond by 26%, with every clear sign right. Most of those levels' shifts are largely the band's own. No other host was checked, and so no oxide or nitride."], "members": [{"member": "wurtzite GaN", "HSE06": 16.0, "DD-r²SCAN": 15.7, "r²SCAN": 15.5}, {"member": "β-Ga2O3", "HSE06": 18.3, "DD-r²SCAN": 17.6, "r²SCAN": 18.3}], "agreement": {"margin": 0.7, "all methods": {"on_each_member's_sign": {"agree": 2, "disagree": 0}, "on_each_pair's_order": {"agree": 1, "disagree": 0}}, "DD-r²SCAN against HSE06": {"on_each_member's_sign": {"agree": 2, "disagree": 0}, "on_each_pair's_order": {"agree": 1, "disagree": 0}, "mean_difference": -0.5, "mean_absolute_difference_as_percent_of_the_mean_size": 2.9, "mean_absolute_difference_in_changes_between_members_as_percent_of_their_mean_size": 17.4}, "r²SCAN against HSE06": {"on_each_member's_sign": {"agree": 2, "disagree": 0}, "on_each_pair's_order": {"agree": 1, "disagree": 0}, "mean_difference": -0.25, "mean_absolute_difference_as_percent_of_the_mean_size": 1.5, "mean_absolute_difference_in_changes_between_members_as_percent_of_their_mean_size": 21.7}}}]}